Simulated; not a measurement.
{"property": "cleavage with guests", "host": "GaAs", "host_structure": "zinc-blende", "plane": "(1 1 0)", "guest": "H between sites", "coverage": "4.4 per nm², which is 1 in 1 of the plane's own cells", "series": ["The cleavage of zinc-blende GaAs on (1 1 0), with guests between sites, 1 in 1 cell", "The cleavage of zinc-blende GaAs on (1 1 0), with H between sites"], "definition": "The guests lie in an ordered sheet at the cut. The work of separation is the energy to part the crystal at a cut, per unit area, and so is the sum of the two new faces' energies. The rigid one moves the two sides apart with no atom relaxed, and the traction is its slope with the opening. The relaxed work's change for each guest is the guest's energy on the new face less that in the crystal, which is the segregation energy in Rice and Wang's theory of embrittlement. A negative one weakens the crystal. The number of guests is fixed, as in a fast fracture, and every cell is neutral. The relaxed work takes them from their lowest form in the crystal to their lowest on a face, and the rigid one parts the crystal as it has relaxed around them. The rigid values are those of one cut. The cut one layer further along, or one that leaves the guests on the other half, can be weaker. Other defects of the same atoms in the crystal, such as a guest on a host atom's site, with that atom pushed out, weren't searched, and may be lower. The z axis is the plane's normal, so a slab's upper face is (1 1 0).", "method": "r²SCAN in VASP 6.6.1 (a patched build), on 14 sites that are 14.0 Å thick, in a cell of 4.01 × 5.67 Å, with about 12.5 Å of vacuum once they're apart. The learned potential PET-MAD ranked the plane's cuts, of which r²SCAN's lowest was taken, and searched the clean faces for a reconstruction in this cell. It then relaxed the guest from a grid over the faces and from just under them, and from the crystal's empty spheres and bonds near the cut, in 287 relaxations. r²SCAN relaxed the lowest forms, and every value and structure here is DFT's. In the crystal the plane's lattice was held, and the cell's lean and height relaxed on the coarser mesh, so the traction at no opening isn't quite zero. The search held that lean, so it may have missed a lower form that needs a slide. Moments were tried with the guest in the crystal and on a face. Proposed forms in which a layer peels off were left out, since in a metastable crystal they begin another phase. So were clean faces on which the search's heat or hard shakes had put an atom on another element's site, or sunk one metal below another, which takes diffusion. The slab's middle, with 2 of its atoms, was held as in the crystal. The rest was relaxed on 18 k-points, and the energy is on 48 k-points, with Gaussian smearing of 0.1 eV and, where its faces differ, a dipole correction. A relaxation had that only if the slab has a gap and its two vacuum levels differ by over 1 eV. The closed cell has the same points in the plane, and its cut was opened by lengthening its third vector, with fewer points along that as it opens. All values are from plane waves to 600 eV and the PAW datasets Ga_h, As_d and H_GW. Stresses were corrected for the basis's Pulay stress. Moments, parallel on each face, were tried on the atoms that lose bonds, in the rigid cut and in any low slab with a gap under 0.6 eV. A magnetic state is given if it's over 4 meV lower, so where moments are just setting in, a traction can be too high by a few per cent of the peak. PBEsol and r²SCAN+rVV10 repeated the key energies, and the traction at r²SCAN's peak, as single points on its structures, strained to their own lattices, but for r²SCAN+rVV10, which is on r²SCAN's. HSE06 repeated the relaxed work on the unstrained structures and 12 k-points, with r²SCAN's change to the finer mesh added. The other functionals had the starting moments of r²SCAN's magnetic states, and tried no others. But where the guest's odd electron had no moment, HSE06 was also run with the cell's moment held at 1 μB, and the lower state is given. Holding it lowered the closed cell by 0.02 eV. Bader's charges are from critic2. Neighbours are listed out to 3.00 Å, or to 1.22 times the nearest one's distance if that is more, and gaps are those on the k-mesh. There is no spin–orbit coupling, zero-point motion or temperature.", "known_errors": "Values of this sort haven't been checked against measurements. In a few tests, a finer k-mesh, a thicker slab or single points in a second code, our DFT code, moved a guest's change in the relaxed work by about 0.01 eV, or under 1% of its cell's work. A harder search of 9 random cases moved none by over 0.01 eV. Those forms are included, but a face, or a guest on a site, may have a lower one too. The changes in the rigid work and the traction depend far more on the guest's form, and on how it lies to the cut: with N in AlN, two equally low forms give the first as 0.0 and −1.0 eV. ", "doubts": ["Some of these results are doubtful; see the notes after them."], "change_in_the_relaxed_work_eV_per_guest": {"r2SCAN": -1.14, "PBEsol": -0.82, "r2SCAN+rVV10": -1.17, "HSE06": -1.19}, "agreement_on_that_change": "The methods agree on the sign. They span 0.37 eV, or 34% of their mean size.", "change_in_the_relaxed_work_percent": {"r2SCAN": -56.3, "PBEsol": -41.9, "r2SCAN+rVV10": -48.5, "HSE06": -62.6}, "change_in_the_rigid_work_eV_per_guest": {"r2SCAN": -1.81, "PBEsol": -1.56, "r2SCAN+rVV10": -1.85}, "change_in_the_peak_traction_percent": {"r2SCAN": -29.0, "PBEsol": -29.1, "r2SCAN+rVV10": -28.3}, "agreement_on_the_traction's_change": "The methods agree on the sign. They span 0.8 percentage points, or 3% of their mean size.", "relaxed_work_of_separation_J_per_m2": {"with_guests": {"r2SCAN": 0.624, "PBEsol": 0.803, "r2SCAN+rVV10": 0.876, "HSE06": 0.501}, "clean": {"r2SCAN": 1.427, "PBEsol": 1.381, "r2SCAN+rVV10": 1.703, "HSE06": 1.339}}, "peak_traction_GPa": {"with_guests": {"r2SCAN": 11.7, "PBEsol": 11.3, "r2SCAN+rVV10": 12.3}, "clean": {"r2SCAN": 16.5, "PBEsol": 15.9, "r2SCAN+rVV10": 17.2}}, "cut": {"bonds_broken_in_the_cell": "2 Ga–As of 2.46 Å", "outermost_atoms": "1 Ga + 1 As on both faces", "gap_between_its_atomic_planes_ang": 2.0}, "perfect_crystal_r2SCAN": {"space_group": "F-43m (216)", "conventional_cell_to_which_the_indices_refer": {"a_ang": 5.67}, "gap_eV": 0.91, "atoms": [{"element": "Ga", "neighbours_ang": "4 As at 2.455", "bader_charge_e": 0.75}, {"element": "As", "neighbours_ang": "4 Ga at 2.455", "bader_charge_e": -0.75}]}, "guest_in_the_crystal_r2SCAN": {"distance_from_the_cut's_middle_ang": 0.06, "neighbours_ang": "1 As at 1.722, 1 Ga at 1.748", "bader_charge_e": -0.22, "expansion_along_the_normal_ang": 0.46, "slide_of_the_two_halves_past_each_other_ang": 0.56, "gap_eV": 0.0, "starts_on_the_coarser_mesh": [{"start": "one of the search's", "ended": "as the one given"}, {"start": "one of the search's", "energy_eV": 0.35, "distance_from_the_cut's_middle_ang": 1.03, "neighbours_ang": "1 Ga at 1.766, 2 As at 2.018"}, {"start": "one of the search's", "energy_eV": 0.32, "distance_from_the_cut's_middle_ang": 1.08, "neighbours_ang": "1 As at 1.697, 1 Ga at 1.704, 1 Ga at 2.591"}, {"start": "a trial of moments on every atom", "energy_eV": 0.34, "distance_from_the_cut's_middle_ang": 1.03, "neighbours_ang": "1 Ga at 1.772, 2 As at 2.015", "moment_muB": 0.06}, {"start": "the largest empty sphere, with a moment", "energy_eV": 0.63, "distance_from_the_cut's_middle_ang": 1.01, "neighbours_ang": "4 As at 2.457, 1 Ga at 2.820, 5 Ga at 2.854", "moment_muB": 0.29}, {"start": "a shake of the best", "energy_eV": 0.0}], "structure": {"cell_ang": [[4.009, 0.0, 0.0], [0.0, 5.67, 0.0], [-2.005, -2.275, 14.497]], "atoms_ang": ["Ga 1.930 3.088 1.405", "As -0.074 -1.225 1.231", "Ga 3.935 5.885 3.257", "As 1.930 1.617 3.332", "Ga 5.940 8.712 5.331", "As 3.935 4.454 5.260", "Ga 7.944 11.552 7.264", "As 5.940 7.297 7.341", "Ga 9.949 14.384 9.364", "As 7.944 10.129 9.274", "Ga 11.954 17.231 11.243", "As 9.949 12.969 11.397", "Ga 13.958 20.055 13.418", "As 11.954 15.715 13.148", "H 15.963 22.471 14.484"]}}, "guest_on_a_face_r2SCAN": {"face": "upper", "height_over_the_host's_outermost_atom_ang": 1.24, "neighbours_ang": "1 Ga at 1.548", "bader_charge_e": -0.32, "moment_muB": 0.0, "ionisation_energy_of_the_highest_filled_level_which_may_be_a_surface_state_eV": {"upper_face": 5.36, "lower_face": 5.09}, "moment_muB_per_cell": 1.0, "starts_on_the_coarser_mesh": [{"start": "one of the search's", "energy_eV": 0.21, "face": "upper", "height_over_the_host's_outermost_atom_ang": 0.97, "neighbours_ang": "1 As at 1.511"}, {"start": "one of the search's", "energy_eV": 0.15, "face": "upper", "height_over_the_host's_outermost_atom_ang": 1.18, "neighbours_ang": "1 Ga at 1.550"}, {"start": "one of the search's", "energy_eV": 0.61, "face": "upper", "height_over_the_host's_outermost_atom_ang": 0.45, "neighbours_ang": "1 As at 1.518, 1 Ga at 2.827"}, {"start": "one of the search's", "energy_eV": 0.61, "face": "upper", "height_over_the_host's_outermost_atom_ang": 0.47, "neighbours_ang": "1 As at 1.517, 1 Ga at 2.841"}, {"start": "one of the search's", "energy_eV": 0.74, "face": "upper", "height_over_the_host's_outermost_atom_ang": -1.3, "neighbours_ang": "1 As at 1.536, 1 Ga at 2.429, 1 Ga at 2.439, 1 Ga at 2.672, 1 As at 2.813, 1 As at 2.826"}, {"start": "a trial of moments", "energy_eV": 0.01, "face": "upper", "height_over_the_host's_outermost_atom_ang": 0.99, "neighbours_ang": "1 As at 1.511", "moment_muB": 0.0}, {"start": "a trial of moments", "ended": "as the one given"}, {"start": "a trial of moments", "energy_eV": 0.61, "face": "upper", "height_over_the_host's_outermost_atom_ang": -1.37, "neighbours_ang": "1 As at 1.530, 2 Ga at 2.480, 1 Ga at 2.636, 1 As at 2.801, 1 As at 2.812", "moment_muB": 0.0}, {"start": "a shake of the best", "energy_eV": 0.0}, {"start": "the parted crystal", "energy_eV": 0.01}], "structure": {"cell_ang": [[4.009, 0.0, 0.0], [0.0, 5.67, 0.0], [0.0, 0.0, 24.5]], "atoms_ang": ["Ga 2.001 3.253 6.686", "As -0.004 -1.232 6.010", "Ga 4.006 5.665 8.164", "As 2.001 1.419 8.268", "Ga 6.010 8.530 10.283", "As 4.006 4.282 10.232", "Ga 8.015 11.340 12.264", "As 6.010 7.088 12.264", "Ga 10.020 14.155 14.284", "As 8.015 9.905 14.258", "Ga 12.024 17.001 16.272", "As 10.020 12.747 16.284", "Ga 14.029 19.762 18.387", "As 12.024 15.458 18.147", "H 2.001 1.823 19.626"]}}, "clean_slab_r2SCAN": {"slab_gap_eV": 1.06, "ionisation_energy_of_the_highest_filled_level_which_may_be_a_surface_state_eV": 5.15, "largest_move_from_the_crystal's_sites_ang": 0.6}, "rigid_opening_with_guests_r2SCAN": {"columns": ["opening_ang", "energy_J_per_m2", "traction_GPa", "gap_eV", "largest_moment_muB"], "rows": ["0 | 0.0 | 0.0 | 0.0 | –", "0.25 | 0.145 | 9.76 | 0.0 | –", "0.45 | 0.329 | 11.6 | 0.0 | 0.15", "0.55 | 0.447 | 11.7 | 0.0 | 0.13", "0.65 | 0.563 | 11.5 | 0.0 | 0.12", "0.9 | 0.824 | 9.15 | 0.0 | 0.08", "1.4 | 1.078 | 2.38 | 0.0 | 0.16", "2.2 | 1.176 | 0.54 | 0.0 | 0.18", "apart | 1.22 | – | 0.15 | 0.18"]}, "rigid_opening_clean_r2SCAN": {"columns": ["opening_ang", "energy_J_per_m2", "traction_GPa", "gap_eV"], "rows": ["0 | 0.0 | -0.01 | 0.91", "0.25 | 0.167 | 11.7 | 0.74", "0.45 | 0.448 | 15.7 | 0.64", "0.65 | 0.773 | 16.5 | 0.55", "0.9 | 1.175 | 15.3 | 0.42", "1.4 | 1.806 | 9.79 | 0.28", "2.2 | 2.286 | 3.16 | 0.28", "apart | 2.495 | – | 0.27"]}, "notes_on_the_results": {"doubts": ["From either of two starts, a single point for PBEsol's value kept under half the moments of the state that it repeats, so it may be another magnetic state's."]}, "run_times": ["r²SCAN relaxation of the crystal, in VASP (2 atoms): 220 s on 16 vCPUs (AMD EPYC).", "a search of cuts and their faces on the learned potential PET-MAD (14 atoms): 139 s on 16 vCPUs (AMD EPYC).", "r²SCAN relaxation of a slab, in VASP, 12 runs (14 to 15 atoms): 270 to 6,311 s each on 16 vCPUs (AMD EPYC, Intel Xeon).", "r²SCAN relaxation of a slab, from a shake, in VASP, 2 runs (14 to 15 atoms): 2,024 to 6,937 s each on 16 vCPUs (AMD EPYC, Intel Xeon).", "a search of faces in a wider cell on the learned potential PET-MAD (14 atoms): 148 s on 16 vCPUs (AMD EPYC).", "a search of a guest's sites on the learned potential PET-MAD (14 atoms): 124 s on 16 vCPUs (AMD EPYC).", "r²SCAN single point of the closed cell, in VASP, 5 runs (14 to 15 atoms): 89 to 344 s each on 16 vCPUs (AMD EPYC, Intel Xeon).", "r²SCAN single point of a slab, in VASP, 6 runs (14 to 15 atoms): 266 to 1,531 s each on 16 vCPUs (AMD EPYC, Intel Xeon).", "r²SCAN single point of a partly opened cut, in VASP, 13 runs (14 to 15 atoms): 270 to 3,064 s each on 16 vCPUs (AMD EPYC, Intel Xeon).", "PBEsol relaxation of the crystal, in VASP (2 atoms): 32 s on 16 vCPUs (AMD EPYC).", "PBEsol single point of the closed cell, in VASP, 2 runs (14 to 15 atoms): 77 to 98 s each on 16 vCPUs (AMD EPYC).", "PBEsol single point of a slab, in VASP, 4 runs (14 to 15 atoms): 175 to 368 s each on 16 vCPUs (AMD EPYC, Intel Xeon).", "PBEsol single point of a partly opened cut, in VASP, 3 runs (14 to 15 atoms): 87 to 442 s each on 16 vCPUs (AMD EPYC).", "r²SCAN+rVV10 single point of the closed cell, in VASP, 2 runs (14 to 15 atoms): 278 to 334 s each on 16 vCPUs (AMD EPYC).", "r²SCAN+rVV10 single point of a slab, in VASP, 4 runs (14 to 15 atoms): 674 to 1,168 s each on 16 vCPUs (AMD EPYC, Intel Xeon).", "r²SCAN+rVV10 single point of a partly opened cut, in VASP, 2 runs (14 to 15 atoms): 476 to 1,181 s each on 16 vCPUs (AMD EPYC).", "HSE06 single point of the closed cell, in VASP, 3 runs (14 to 15 atoms): 1,119 to 3,905 s each on 32 vCPUs (AMD EPYC, Intel Xeon).", "HSE06 single point of a slab, in VASP, 2 runs (14 to 15 atoms): 4,100 to 4,136 s each on 32 vCPUs (AMD EPYC).", "a search of a guest's sites under the faces on the learned potential PET-MAD (14 atoms): 29 s on 16 vCPUs (AMD EPYC).", "r²SCAN trial of moments, in VASP, 6 runs (15 atoms): 391 to 1,028 s each on 16 vCPUs (AMD EPYC, Intel Xeon).", "a search of a guest's sites in the crystal on the learned potential PET-MAD (14 atoms): 50 s on 16 vCPUs (Intel Xeon).", "r²SCAN relaxation of the crystal with its guest, in VASP, 5 runs (15 atoms): 779 to 1,516 s each on 16 vCPUs (AMD EPYC, Intel Xeon).", "r²SCAN relaxation of the crystal with its guest, from a shake, in VASP (15 atoms): 1,309 s on 16 vCPUs (AMD EPYC)."]}